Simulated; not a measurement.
{"series": "Paramagnetic defects on a site of B in cubic BN, at the charge +1", "what_changes": "what is there (a small v is a vacancy)", "about": "These values are gathered from the members' own records, and the series may have further members that aren't given here. A pair of members is compared in the methods that have both. The methods disagree on it if two put it in opposite orders, each by more than any stated margin, and it's otherwise too close to tell if one is within that margin. Signs are counted likewise. A percentage is null where the mean size is within the margin. Agreement between methods doesn't show that they're right.", "quantities": [{"quantity": "the principal hyperfine coupling of ¹¹B, for the shell and along the axis where it's largest in HSE06, in MHz", "methods_and_checks": ["These are calculated by DFT in VASP, in HSE06, a dielectric-dependent PBE0, r²SCAN and PBEsol, all at HSE06's static structure, with no spin–orbit coupling. Even in the hybrids, a small isotropic part can be off by tens of per cent or more for that reason, as each record's tests on radicals show. Each cell has one k-point. For the same spin density a coupling goes as 1/S. Against measured couplings, HSE06's median error in size was 7% for nuclei other than transition-metal guests' own, which passed our check, and 39% for those, which missed it: d³ and d⁵ ions were too small, and the d⁷ and d⁸ ions of Co, Ni and Cu too large."], "members": [{"member": "Co_B, S = 1/2", "note": "averaged over more symmetry than its spin has in this cell", "HSE06": 9.06, "DD-PBE0": 8.86, "r²SCAN": 8.61, "PBEsol": 7.37}, {"member": "Cr_B, S = 1", "note": "a core term was replaced from the other methods", "HSE06": 10.3, "DD-PBE0": 10.3, "r²SCAN": 11.4, "PBEsol": 10.9}, {"member": "Cu_B, S = 3/2", "note": "the PAW file's error in its metal's a is large", "HSE06": -5.33, "DD-PBE0": -5.2, "r²SCAN": -5.79, "PBEsol": -3.72}, {"member": "Mg_B, S = 1", "note": "its spin is spread widely"}, {"member": "Mn_B, S = 1/2", "HSE06": 17.4, "DD-PBE0": 17.5, "r²SCAN": 19.7}, {"member": "N_B, S = 1/2", "HSE06": -20.1, "DD-PBE0": -19.7, "r²SCAN": -22.4, "PBEsol": -15.5}, {"member": "Ni_B, S = 1", "note": "averaged over more symmetry than its spin has in this cell; the PAW file's error in its metal's a is large", "HSE06": 5.56, "DD-PBE0": 5.23, "r²SCAN": 4.15, "PBEsol": 3.12}, {"member": "V_B, S = 1/2", "HSE06": 14.7, "DD-PBE0": 14.8, "r²SCAN": 16.8, "PBEsol": 14.7}, {"member": "Zn_B, S = 1", "HSE06": -8.41, "r²SCAN": -7.68, "PBEsol": -4.61}]}, {"quantity": "the principal hyperfine coupling of ¹⁴N, for the shell and along the axis where it's largest in HSE06, in MHz", "methods_and_checks": ["These are calculated by DFT in VASP, in HSE06, a dielectric-dependent PBE0, r²SCAN and PBEsol, all at HSE06's static structure, with no spin–orbit coupling. Even in the hybrids, a small isotropic part can be off by tens of per cent or more for that reason, as each record's tests on radicals show. Each cell has one k-point. For the same spin density a coupling goes as 1/S. Against measured couplings, HSE06's median error in size was 7% for nuclei other than transition-metal guests' own, which passed our check, and 39% for those, which missed it: d³ and d⁵ ions were too small, and the d⁷ and d⁸ ions of Co, Ni and Cu too large."], "members": [{"member": "Co_B, S = 1/2", "note": "averaged over more symmetry than its spin has in this cell", "HSE06": 24.6, "DD-PBE0": 24.4, "r²SCAN": 27.4, "PBEsol": 21.0}, {"member": "Cr_B, S = 1", "note": "a core term was replaced from the other methods", "HSE06": -6.64, "DD-PBE0": -6.38, "r²SCAN": -5.17, "PBEsol": -4.88}, {"member": "Cu_B, S = 3/2", "note": "the PAW file's error in its metal's a is large", "HSE06": 19.8, "DD-PBE0": 19.2, "r²SCAN": 20.1, "PBEsol": 13.5}, {"member": "Mg_B, S = 1", "note": "its spin is spread widely"}, {"member": "Mn_B, S = 1/2", "HSE06": -8.12, "DD-PBE0": -7.73, "r²SCAN": -5.9}, {"member": "N_B, S = 1/2", "HSE06": 167.0, "DD-PBE0": 166.0, "r²SCAN": 173.0, "PBEsol": 158.0}, {"member": "Ni_B, S = 1", "note": "averaged over more symmetry than its spin has in this cell; the PAW file's error in its metal's a is large", "HSE06": 21.2, "DD-PBE0": 20.9, "r²SCAN": 22.5, "PBEsol": 16.3}, {"member": "V_B, S = 1/2", "HSE06": -5.73, "DD-PBE0": -5.56, "r²SCAN": -4.87, "PBEsol": -4.63}, {"member": "Zn_B, S = 1", "HSE06": 22.6, "DD-PBE0": 21.7, "r²SCAN": 19.6, "PBEsol": 12.4}]}]}